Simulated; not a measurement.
{"property": "segregation of a dopant, solute or vacancy to a planar fault", "host": "Ta", "host_structure": "bcc", "fault": "top of the slip by 1/2[1 -1 1] on (1 1 0)", "guest": "Sn on a site of Ta", "series": ["Guests on sites of Ta at the top of the slip by 1/2[1 -1 1] on (1 1 0) in bcc Ta"], "definition": "A segregation energy is that of the cell with the guest at a site, less that with it at the reference, 10.6 Å from the fault's middle. A negative one means that the fault binds the guest. The crystal has slipped by 0.50 of the vector, where its energy is highest, so a negative one lowers the barrier to slip.", "method": "r²SCAN, with plane waves and PAW, in a fixed periodic cell of 108 sites, in which the faults lie 21 Å apart and the guest 9.3 Å from its images. The learned potential PET-MAD, which knows no charge, relaxed 15 starts, with the guest or its neighbours pushed off each site. r²SCAN relaxed every atom, from each ideal site, keeping each start's symmetry, with each atomic plane's centre held sideways. The plane waves faded out smoothly about a cutoff of 330 eV, with Gaussian smearing of 0.2 eV, and energies are taken to zero width. It was relaxed on 4×3×1 k-points, and its energy is on 7×6×2 (generalised). The DFT code's search for lower electronic states ran on each final structure, on the coarser mesh, and included magnetic ones. PBEsol and RPBE repeated the main sites as single points on r²SCAN's structures, at 300 and 300 eV. The structures were scaled by 0.993 for PBEsol and 1.010 for RPBE, which brings the pure host to that functional's own volume. There is no spin–orbit coupling, and no vibration or temperature. Neighbours are listed out to 3.49 Å, or to 1.22 times the nearest one's distance if that is more.", "known_errors": "These segregation energies haven't been checked against measurements. Wider or longer cells, or denser k-meshes, moved the energies of ten substitutional solutes in nonmagnetic elemental metals by 0.005 eV (5%) on average, and at most by 0.02. Larger cells weren't tried in compounds. A search with three times the starts and no symmetry changed one of 13 cases drawn at random, none of them an interstitial, by over 0.01 eV. That was Ni in TiN, by 0.06, which can leave its site in several directions. A metal's expansion is an estimate, corrected by the finer mesh's stress and a guessed stiffness, and can differ by 0.05 Å from its relaxed structure's.", "segregation_energy_on_the_site_nearest_the_fault's_middle_eV": {"r2SCAN": -0.05, "PBEsol": -0.06, "RPBE": -0.075}, "agreement": "The methods agree on the sign. They span 0.025, or 41% of their mean size.", "sites": [{"height_ang": -1.24, "segregation_energy_eV": {"r2SCAN": -0.05, "PBEsol": -0.06, "RPBE": -0.075}, "r2SCAN": {"without_the_guest": {"neighbours_ang": "6 Ta at 2.863, 2 Ta at 2.870, 2 Ta at 3.305, 2 Ta at 3.312", "bader_charge_e": -0.02}, "neighbours_ang": "2 Ta at 2.896, 1 Ta at 2.915, 2 Ta at 2.925, 1 Ta at 2.929, 1 Ta at 2.943, 1 Ta at 2.951, 1 Ta at 3.227, 1 Ta at 3.235, 1 Ta at 3.278, 1 Ta at 3.290", "move_off_the_site_ang": 0.13, "bader_charge_e": -0.84, "segregation_on_the_coarser_mesh_eV": -0.044}}, {"height_ang": -3.59, "segregation_energy_eV": {"r2SCAN": 0.122, "PBEsol": 0.136, "RPBE": 0.115}, "r2SCAN": {"without_the_guest": {"neighbours_ang": "2 Ta at 2.848, 4 Ta at 2.862, 2 Ta at 2.870, 2 Ta at 3.292, 2 Ta at 3.305, 2 Ta at 3.312", "bader_charge_e": 0.02}, "neighbours_ang": "1 Ta at 2.925, 3 Ta at 2.932, 2 Ta at 2.939, 2 Ta at 2.962, 2 Ta at 3.290, 2 Ta at 3.297, 2 Ta at 3.324", "move_off_the_site_ang": 0.01, "bader_charge_e": -0.81, "segregation_on_the_coarser_mesh_eV": 0.112}}, {"height_ang": -5.91, "segregation_energy_eV": {"r2SCAN": 0.106}, "r2SCAN": {"without_the_guest": {"neighbours_ang": "2 Ta at 2.848, 4 Ta at 2.862, 2 Ta at 2.867, 2 Ta at 3.292, 4 Ta at 3.307", "bader_charge_e": 0.01}, "neighbours_ang": "2 Ta at 2.931, 4 Ta at 2.939, 2 Ta at 2.942, 2 Ta at 3.298, 2 Ta at 3.309, 2 Ta at 3.313", "move_off_the_site_ang": 0.02, "bader_charge_e": -0.82, "segregation_on_the_coarser_mesh_eV": 0.134}}, {"height_ang": -8.25, "segregation_energy_eV": {"r2SCAN": 0.005}, "r2SCAN": {"without_the_guest": {"neighbours_ang": "6 Ta at 2.862, 2 Ta at 2.867, 6 Ta at 3.306", "bader_charge_e": 0.0}, "neighbours_ang": "2 Ta at 2.938, 2 Ta at 2.943, 4 Ta at 2.950, 2 Ta at 3.304, 3 Ta at 3.311, 1 Ta at 3.318", "move_off_the_site_ang": 0.0, "bader_charge_e": -0.83, "segregation_on_the_coarser_mesh_eV": 0.022}}, {"height_ang": -10.59, "role": "the reference", "stands_at_eV": 0.0, "r2SCAN": {"without_the_guest": {"neighbours_ang": "8 Ta at 2.862, 6 Ta at 3.305", "bader_charge_e": 0.0}, "neighbours_ang": "2 Ta at 2.940, 6 Ta at 2.949, 2 Ta at 3.300, 4 Ta at 3.312", "move_off_the_site_ang": 0.0, "bader_charge_e": -0.83}}], "change_in_the_fault's_energy_for_each_percent_of_those_sites_mJ_per_m2": {"about": "It's an estimate for dilute guests spread at random, with no segregation. One part sums the energies on the 6 atomic planes of Ta nearest the fault, and is uncertain by about 0.6, from the reference alone. The other is from the fault's own stress, as each per cent changes the lattice by +0.054%, taken as alike along all axes.", "r2SCAN": 8.0, "its_parts": {"from_the_sites": 7.4, "from_the_lattice": 0.6}}, "relaxation_volume_at_the_reference_from_the_cell's_pressure_r2SCAN_ang3": 3.0, "clean_fault_r2SCAN": {"energy_mJ_per_m2": 765, "expansion_along_the_normal_ang": 0.14, "volume_for_each_site_ang3": 18.17}, "perfect_crystal_r2SCAN": {"space_group": "Im-3m (229)", "unstrained_cell_to_which_the_indices_refer": {"a_ang": 3.305, "b_ang": 3.305, "c_ang": 3.305, "alpha": 90.0, "beta": 90.0, "gamma": 90.0}, "bulk_modulus_at_fixed_shape_and_sites_GPa": 200}, "structures_r2SCAN": {"about": "The atoms are those nearest the guest, in Å from it, with z along the fault's normal.", "cell_ang": [[7.633, -5.397, 0.0], [1.908, 10.794, 0.0], [-1.431, 0.0, 21.175]], "at_a_height_of_-1.24_ang": ["Sn 0.000 0.000 0.000", "Ta -0.999 -1.386 -2.336", "Ta 0.994 1.402 -2.333", "Ta 0.950 -2.752 0.143", "Ta -0.956 2.759 0.150", "Ta 2.923 -0.017 0.110", "Ta -2.927 0.027 0.106", "Ta 1.423 0.048 2.575", "Ta -1.439 -0.025 2.576", "Ta 1.903 -1.347 -2.231", "Ta -1.910 1.360 -2.229", "Ta -1.913 -2.660 0.119", "Ta 1.906 2.679 0.122", "Ta -0.492 -2.761 2.631", "Ta 0.486 2.770 2.639", "Ta 2.368 -2.663 2.621", "Ta -2.378 2.683 2.625", "Ta -0.003 0.006 -4.583", "Ta -0.001 -4.044 -2.210", "Ta -0.007 4.055 -2.206", "Ta 3.825 1.354 -2.230", "Ta -3.831 -1.341 -2.233", "Ta -3.820 2.702 0.154", "Ta -4.278 0.016 2.619", "Ta -3.341 -2.705 2.611", "Ta 3.340 2.710 2.614", "Ta 0.484 -1.335 4.938", "Ta -0.490 1.343 4.939"], "at_the_reference": ["Sn 0.000 0.000 0.000", "Ta 2.940 -0.002 -0.002", "Ta -2.940 0.002 0.002", "Ta -0.983 2.778 0.000", "Ta 0.983 -2.778 0.000", "Ta 0.984 1.385 -2.410", "Ta -0.984 -1.385 2.410", "Ta 0.981 1.386 2.413", "Ta -0.981 -1.386 -2.413", "Ta 1.904 2.695 0.000", "Ta -1.904 -2.695 0.000", "Ta -1.908 1.353 -2.343", "Ta 1.908 -1.353 2.343", "Ta -1.911 1.356 2.342", "Ta 1.911 -1.356 -2.342", "Ta 3.816 -2.699 0.000", "Ta 3.819 1.341 2.343", "Ta -3.819 -1.341 -2.343", "Ta -0.008 4.052 -2.343", "Ta 3.820 1.345 -2.344", "Ta -3.820 -1.345 2.344", "Ta 0.008 -4.052 2.343", "Ta -0.006 4.053 2.342", "Ta 0.006 -4.053 -2.342", "Ta 0.001 0.000 -4.686", "Ta -0.001 0.000 4.686"]}, "run_times": ["r²SCAN relaxation of the perfect crystal, in the DFT code (1 atoms): 18 s on 8 vCPUs (AMD EPYC).", "r²SCAN single points of the perfect crystal, in the DFT code (9 atoms): 131 s on 8 vCPUs (AMD EPYC).", "r²SCAN relaxations and single points along a slip, in the DFT code (9 atoms): 742 s on 16 vCPUs (AMD EPYC).", "a search of a guest's sites and forms on the learned potential PET-MAD (108 atoms): 26 s on 16 vCPUs (Intel Xeon).", "r²SCAN runs of the wide cell without a guest, in the DFT code, 2 runs (108 atoms): 697 to 974 s each on 16 vCPUs (AMD EPYC, Intel Xeon).", "r²SCAN relaxation and single point of a guest at one site, in the DFT code, 5 runs (108 atoms): 3,178 to 7,230 s each on 16 vCPUs (Intel Xeon, Intel Xeon 6975P-C).", "PBEsol search for the perfect crystal's volume, in the DFT code (1 atoms): 7 s on 8 vCPUs (AMD EPYC).", "PBEsol single points on r²SCAN's structures, in the DFT code, 3 runs (108 atoms): 980 to 1,237 s each on 16 vCPUs (Intel Xeon 6975P-C).", "RPBE search for the perfect crystal's volume, in the DFT code (1 atoms): 6 s on 8 vCPUs (AMD EPYC).", "RPBE single points on r²SCAN's structures, in the DFT code, 3 runs (108 atoms): 1,074 to 1,665 s each on 16 vCPUs (Intel Xeon 6975P-C, Intel Xeon Platinum 8488C)."]}